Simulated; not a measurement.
{"reaction": "Nb((CH3)3CN)(N(CH3)2)3 + N2H4 → Nb((CH3)3CN)(N(CH3)2)2(NH2NH) + HN(CH3)2", "what": "Protolysis in the gas: the NH2NH of N2H4 takes the place of N(CH3)2 on Nb, and that leaves with its H.", "abbreviations": {"(CH3)3CN": "tert-butylimido, bound by N"}, "about": "One reaction of two uncharged molecules in the gas. The first is a precursor for atomic layer or chemical vapour deposition, a fragment of one or the product of its earlier exchanges, and the other a co-reactant, etchant, by-product or radical that it may meet. Such reactions run where doses overlap, and are only analogues of those on a surface. The reaction was listed by rule, so the same pair may react faster in another way, and its molecules may never have been made. Each is taken as a monomer, though some, such as BH3 and many of Al's, dimerise. Formulas show which atoms are joined, and no multiple bonds.", "method": {"program": "PySCF 2.15.1, in Gaussian basis sets with density fitting. Elements beyond Kr have scalar-relativistic core potentials, and lighter ones no relativity.", "search": "The learned potential OrbMol-v2 searched each molecule's shapes, conformers and spins. It sought the path from random guesses with the bonds half made, and by drawing the free molecules together, and followed each saddle down on both sides. Isomers of one complex are taken to interconvert freely.", "structures": "The lowest few forms of each molecule and the lowest path's saddles were relaxed in ωB97X-D3(BJ), in def2-TZVP with def2-SVP on C and H. So were that path's intermediates, and the reactants' complex and the deepest one where the potential binds them by over 34 kJ/mol, in one whole spin. That functional also gave the harmonic vibrations (by finite differences), the dipoles, the Mayer bond orders and the Hirshfeld charges, whose free atoms are spherical, spin-restricted Hartree–Fock ones.", "energies": "Single points on those structures in def2-TZVPD, with no counterpoise correction. ωB97M-V is the main method, and each molecule has the spin that is lowest in it. Open shells are unrestricted, and so is a singlet saddle, pair's complex or molecule with a partly filled d shell, where ωB97X-D3(BJ) finds that lower. Those states were tested for stability only in that functional, from which the others start. The d⁰ molecules of Cr, Ru and Os were tested too, unless a doubt says otherwise, but are taken as open shells only where all four functionals prefer that by 8 kJ/mol or more, since exact exchange favours it. Other singlet molecules are restricted and untested. r²SCAN has no exact exchange, and usually puts barriers too low. Spin–orbit coupling is left out, but for the levels of free O, OH and halogen atoms, which are from separate first-order PBE0 runs in our DFT code.", "thermal_terms": "Ideal gases at 1 bar, of rigid rotors with unscaled harmonic vibrations, each in one conformer. The entropy of modes under about 100 cm⁻¹ is damped by Grimme's formula. All the methods share these terms.", "rates": "Transition-state theory from the free reactants over each saddle, with Eckart's tunnelling. That is in series with their meeting, as hard spheres 5 Å across, and with the products' parting, by detailed balance with such a meeting (or for a single product, with its falling apart at kT/h). They're forward rates, in the limit of high pressure, with any complex in a steady state. An error of 10 kJ/mol changes one eightfold at 300 °C. The shared entropies' error can be tenfold too, and isn't in the spread."}, "known_errors": ["Against measurements on small molecules, ωB97M-V missed three of our five marks. Its reaction enthalpies are off by 7 kJ/mol on average (8%) in 27 cases with no transition metal, which passed, and by 20 (24%) in 14 with one, which missed. Its 16 rates of abstraction are off threefold on average, which passed. Its 12 other rates are off twentyfold, and their changes between like cases by 106%, which missed. The worst are its only two of transition metals: Ti(NMe2)4 with NH3 is ten million times too slow, for no known reason, and Fe(CO)4 with H2, which changes spin, 20,000 times too fast. Its 20 activation energies are off by 7 kJ/mol (42%), which missed. In that order CCSD(T), which lacks that Ti case, is off by 6%, 16%, elevenfold, eightfold and 21%. Four more cases have no calculated rate. Nearly all the rates are of silanes and germanes, and none is of Mo, W, Ru, Rh or Ir, nor of an exchange between centres, a silylation, an addition to an oxo or a transfer of O.", "In 47 random cases with a rate, most of them small, a separate search from other random starts gave one over ten times higher in 1 (2%), by 300,000 times, and over ten times lower in 2.", "DFT refines only the potential's lowest saddle for a stage, unless that fails. "], "molecules": {"Nb((CH3)3CN)(N(CH3)2)3": {"spin": "singlet", "reacting_bonds": ["Nb–N 2.00 Å, order 0.85"], "charges_e": ["Nb +0.78"], "dipole_D": 0.88, "symmetry_number": 3}, "N2H4": {"spin": "singlet", "reacting_bonds": ["H–N 1.02 Å, order 0.99"], "dipole_D": 2.04, "symmetry_number": 2}, "Nb((CH3)3CN)(N(CH3)2)2(NH2NH)": {"spin": "singlet", "reacting_bonds": ["Nb–N 2.00 Å, order 0.71; summed over that group's 2 donor atoms, 0.93"], "charges_e": ["Nb +0.77"], "dipole_D": 2.73, "symmetry_number": 1}, "HN(CH3)2": {"spin": "singlet", "reacting_bonds": ["H–N 1.01 Å, order 0.98"], "dipole_D": 1.07, "symmetry_number": 1}}, "reaction_enthalpy_at_298_K_kJ_mol": {"ωB97M-V": -24.2, "PW6B95-D3(BJ)": -22.4, "PBE0-D3(BJ)": -20.7, "r²SCAN-D4": -22.6, "range": "3.5 kJ/mol, 16% of their mean size", "signs": "agree"}, "of_which_zero_point_kJ_mol": 1.1, "reaction_entropy_at_298_K_J_mol_K": 9.9, "ωB97M-V_reaction_free_energy_at_1_bar_kJ_mol": {"100 °C": -28.2, "200 °C": -29.5, "300 °C": -30.9, "400 °C": -32.4}, "paths": [{"whole_spin": "singlet", "tries": 224, "path": "The lowest found. A lower one may exist.", "stages": [{"saddle_between": "the reactants' complex and the products' complex, by descents on the potential, whose saddle is like this one", "imaginary_mode_cm-1": "1056i", "enthalpy_over_the_free_reactants_at_298_K_kJ_mol": {"ωB97M-V": 8.1, "PW6B95-D3(BJ)": 11.4, "PBE0-D3(BJ)": 6.1, "r²SCAN-D4": 0.0, "range": "11.4 kJ/mol, of values near zero", "signs": "too near zero to tell"}, "of_which_zero_point_kJ_mol": -2.8, "entropy_at_298_K_J_mol_K": -189.1, "parting": ["Nb–N 2.27 Å, order 0.48", "H–N 1.19 Å, order 0.58"], "forming": ["Nb–N 2.28 Å, order 0.42; summed over that group's 2 donor atoms, 0.64", "H–N 1.40 Å, order 0.34"], "charge_on_the_first_reactants_atoms_e": -0.09, "structure_Å": "Nb 0.00 0.00 0.00; C -0.31 3.79 -0.96; H 0.75 3.67 -1.22; H -0.39 3.87 0.13; H -0.68 4.73 -1.41; C -1.12 2.59 -1.47; C -2.60 2.73 -1.08; H -3.17 1.86 -1.43; H -2.70 2.80 0.01; H -3.04 3.64 -1.53; C -0.99 2.49 -3.00; H 0.07 2.35 -3.29; H -1.36 3.41 -3.49; H -1.56 1.63 -3.39; N -0.59 1.39 -0.87; C 2.55 0.43 -1.72; H 1.94 1.27 -2.06; H 2.79 -0.21 -2.60; H 3.50 0.83 -1.33; N 1.84 -0.32 -0.71; C 2.62 -1.44 -0.22; H 2.05 -2.03 0.52; H 2.89 -2.13 -1.04; H 3.55 -1.10 0.27; C 1.40 0.33 2.72; H 1.94 -0.52 2.27; H 2.15 1.11 2.94; H 1.00 -0.01 3.70; N 0.36 0.81 1.84; C -0.35 1.93 2.42; H 0.32 2.79 2.61; H -0.82 1.66 3.39; H -1.15 2.27 1.75; C -0.14 -2.81 -1.57; H -0.76 -3.63 -1.98; H 0.35 -3.19 -0.66; H 0.65 -2.60 -2.31; N -0.94 -1.63 -1.27; C -1.64 -1.19 -2.47; H -0.95 -0.80 -3.24; H -2.34 -0.38 -2.21; H -2.22 -2.01 -2.93; N -1.74 -1.11 0.97; H -2.55 -0.96 1.57; H -1.73 -1.58 -0.13; N -0.68 -1.84 1.59; H -0.88 -2.83 1.67; H -0.47 -1.44 2.50"}], "lowest_complexes_found": [{"what": "the products' complex", "enthalpy_over_the_free_reactants_at_298_K_kJ_mol": {"ωB97M-V": -65.7, "PW6B95-D3(BJ)": -61.8, "PBE0-D3(BJ)": -56.2, "r²SCAN-D4": -62.7, "range": "9.5 kJ/mol, 15% of their mean size", "signs": "agree"}, "entropy_at_298_K_J_mol_K": -185.9, "parting": ["Nb–N 2.47 Å, order 0.25", "H–N 2.74 Å, order 0.00"], "forming": ["Nb–N 2.08 Å, order 0.82; summed over that group's 2 donor atoms, 1.10", "H–N 1.01 Å, order 0.94"], "charge_on_the_first_reactants_atoms_e": 0.01}, {"what": "the reactants' complex", "enthalpy_over_the_free_reactants_at_298_K_kJ_mol": {"ωB97M-V": -38.9, "PW6B95-D3(BJ)": -34.0, "PBE0-D3(BJ)": -38.2, "r²SCAN-D4": -41.2, "range": "7.2 kJ/mol, 19% of their mean size", "signs": "agree"}, "entropy_at_298_K_J_mol_K": -168.2, "parting": ["Nb–N 2.03 Å, order 0.77", "H–N 1.02 Å, order 0.97"], "forming": ["Nb–N 2.48 Å, order 0.32; summed over that group's 2 donor atoms, 0.35", "H–N 2.13 Å, order 0.03"], "charge_on_the_first_reactants_atoms_e": -0.14}]}], "rates": {"°C": [100, 200, 300, 400], "log10_rate_constant_cm3_per_molecule_and_s": {"ωB97M-V": [-17.1, -16.7, -16.5, -16.2], "PW6B95-D3(BJ)": [-17.6, -17.1, -16.8, -16.5], "PBE0-D3(BJ)": [-16.8, -16.5, -16.3, -16.1], "r²SCAN-D4": [-16.1, -15.9, -15.8, -15.6], "range": [1.5, 1.2, 1.0, 0.9]}, "ωB97M-V_log10_chance_per_collision": [-7.7, -7.4, -7.2, -7.0], "ωB97M-V_limited_at_300_°C_by": "a saddle", "ωB97M-V_tunnelling_factor_at_the_highest_saddle": [2.0, 1.6, 1.4, 1.3]}, "run_times": ["search over shapes, conformers and spins, with the learned potential OrbMol-v2, 2 runs (38 to 42 atoms): 140 to 233 s each on 16 vCPUs (AMD EPYC, Intel Xeon).", "ωB97X-D3(BJ) relaxations and vibrations, and single points in four functionals, in PySCF, 2 runs (38 to 42 atoms): 4,946 to 8,097 s each on 32 vCPUs (AMD EPYC).", "search over shapes, conformers and spins, with the learned potential OrbMol-v2, 2 runs (6 to 10 atoms): 16 to 25 s each on 4 vCPUs (AMD EPYC).", "ωB97X-D3(BJ) relaxations and vibrations, and single points in four functionals, in PySCF, 2 runs (6 to 10 atoms): 35 to 95 s each on 4 vCPUs (AMD EPYC).", "search for a reaction's path, with the learned potential OrbMol-v2 (48 atoms): 4,748 s on 16 vCPUs (AMD EPYC).", "ωB97X-D3(BJ) saddle search and vibrations, and single points in four functionals, in PySCF (48 atoms): 16,038 s on 32 vCPUs (AMD EPYC).", "ωB97X-D3(BJ) relaxation of a complex, its vibrations, and single points in four functionals, in PySCF, 2 runs (48 atoms): 14,243 to 14,684 s each on 32 vCPUs (AMD EPYC, Intel Xeon).", "search for a reaction's path, with the learned potential OrbMol-v2 (48 atoms): 2,912 s on 32 vCPUs (AMD EPYC)."]}